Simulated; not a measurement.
{"series": "The ideal strength of D0₂₂ crystals in shear on (0 0 1) along [1 1 0]", "what_changes": "the crystal", "about": "These values are gathered from the members' own records, and the series may have further members that aren't given here. A pair of members is compared in the methods that have both. The methods disagree on it if two put it in opposite orders, each by more than any stated margin, and it's otherwise too close to tell if one is within that margin. Signs are counted likewise. A percentage is null where the mean size is within the margin. Agreement between methods doesn't show that they're right.", "quantities": [{"quantity": "the peak stress, in GPa", "methods_and_checks": ["The ideal strength is the first peak of the true stress against the engineering strain, along a path that keeps the cell's periodicity and the symmetry that the load leaves. It is an upper bound for a crystal with no defects, and real ones usually fail far below it. Each functional followed its own path in VASP 6.6.1 (a patched build). On the cases calculated so far, the main method missed its check against published measurements, most of them taken from abstracts or at second hand: a crystal's lowest limit in shear differed from the stress at an indenter's first pop-in by 38% (1.9 GPa) at the median of 22 crystals, and was the higher in 12, and the order was right in 83% of the pairs whose measurements differ by over 30%."], "members": [{"member": "D0₂₂ TiAl3", "note": "In r²SCAN the path becomes unstable at about 20.5% strain and 16.4 GPa, which is 97% of its highest stress, by a soft phonon at q = (0.5, -0.5, 0). Beyond that the crystal would leave this path. It may fail there, or turn into a less symmetric form that carries more, which wasn't followed.", "r2SCAN": 16.9, "PBEsol": 15.9, "RPBE": 14.2}, {"member": "D0₂₂ VAl3", "note": "In r²SCAN the path becomes unstable at about 19.1% strain and 17.7 GPa, which is 96% of its highest stress, by a soft phonon at q = (0.5, -0.5, 0). Beyond that the crystal would leave this path. It may fail there, or turn into a less symmetric form that carries more, which wasn't followed. At the highest stress, r²SCAN has a state with moments of up to 0.19 μB that is 0.9 meV an atom lower. On the same structure its stress is about 18.1 GPa, against 18.5 without spin.", "r2SCAN": 18.5, "PBEsol": 16.9, "RPBE": 15.1}, {"member": "D0₂₂ NbAl3", "note": "In r²SCAN the path becomes unstable at about 20.5% strain and 18.2 GPa, which is 97% of its highest stress, by a soft phonon at q = (0.5, -0.5, 0). Beyond that the crystal would leave this path. It may fail there, or turn into a less symmetric form that carries more, which wasn't followed.", "r2SCAN": 18.8, "PBEsol": 17.6, "RPBE": 15.9}, {"member": "D0₂₂ TaAl3", "note": "In r²SCAN the path becomes unstable at about 20.0% strain and 17.4 GPa, which is 98% of its highest stress, by a soft phonon at q = (0.5, -0.5, 0). Beyond that the crystal would leave this path. It may fail there, or turn into a less symmetric form that carries more, which wasn't followed.", "r2SCAN": 17.8, "PBEsol": 16.6, "RPBE": 14.8}], "agreement": {"margin": 0.2, "all methods": {"on_each_member's_sign": {"agree": 4, "disagree": 0}, "on_each_pair's_order": {"agree": 6, "disagree": 0}}, "PBEsol against r2SCAN": {"on_each_member's_sign": {"agree": 4, "disagree": 0}, "on_each_pair's_order": {"agree": 6, "disagree": 0}, "mean_difference": -1.25, "mean_absolute_difference_as_percent_of_the_mean_size": 6.9, "mean_absolute_difference_in_changes_between_members_as_percent_of_their_mean_size": 28.1}, "RPBE against r2SCAN": {"on_each_member's_sign": {"agree": 4, "disagree": 0}, "on_each_pair's_order": {"agree": 6, "disagree": 0}, "mean_difference": -3.0, "mean_absolute_difference_as_percent_of_the_mean_size": 16.7, "mean_absolute_difference_in_changes_between_members_as_percent_of_their_mean_size": 34.4}}}, {"quantity": "the strain at the peak, in per cent", "methods_and_checks": ["The ideal strength is the first peak of the true stress against the engineering strain, along a path that keeps the cell's periodicity and the symmetry that the load leaves. It is an upper bound for a crystal with no defects, and real ones usually fail far below it. Each functional followed its own path in VASP 6.6.1 (a patched build). On the cases calculated so far, the main method missed its check against published measurements, most of them taken from abstracts or at second hand: a crystal's lowest limit in shear differed from the stress at an indenter's first pop-in by 38% (1.9 GPa) at the median of 22 crystals, and was the higher in 12, and the order was right in 83% of the pairs whose measurements differ by over 30%."], "members": [{"member": "D0₂₂ TiAl3", "note": "In r²SCAN the path becomes unstable at about 20.5% strain and 16.4 GPa, which is 97% of its highest stress, by a soft phonon at q = (0.5, -0.5, 0). Beyond that the crystal would leave this path. It may fail there, or turn into a less symmetric form that carries more, which wasn't followed.", "r2SCAN": 22.8, "PBEsol": 22.8, "RPBE": 22.7}, {"member": "D0₂₂ VAl3", "note": "In r²SCAN the path becomes unstable at about 19.1% strain and 17.7 GPa, which is 96% of its highest stress, by a soft phonon at q = (0.5, -0.5, 0). Beyond that the crystal would leave this path. It may fail there, or turn into a less symmetric form that carries more, which wasn't followed. At the highest stress, r²SCAN has a state with moments of up to 0.19 μB that is 0.9 meV an atom lower. On the same structure its stress is about 18.1 GPa, against 18.5 without spin.", "r2SCAN": 24.5, "PBEsol": 24.5, "RPBE": 24.5}, {"member": "D0₂₂ NbAl3", "note": "In r²SCAN the path becomes unstable at about 20.5% strain and 18.2 GPa, which is 97% of its highest stress, by a soft phonon at q = (0.5, -0.5, 0). Beyond that the crystal would leave this path. It may fail there, or turn into a less symmetric form that carries more, which wasn't followed.", "r2SCAN": 24.5, "PBEsol": 24.5, "RPBE": 24.5}, {"member": "D0₂₂ TaAl3", "note": "In r²SCAN the path becomes unstable at about 20.0% strain and 17.4 GPa, which is 98% of its highest stress, by a soft phonon at q = (0.5, -0.5, 0). Beyond that the crystal would leave this path. It may fail there, or turn into a less symmetric form that carries more, which wasn't followed.", "r2SCAN": 24.5, "PBEsol": 24.5, "RPBE": 24.5}], "agreement": {"margin": 2.0, "all methods": {"on_each_member's_sign": {"agree": 4, "disagree": 0}, "on_each_pair's_order": {"agree": 0, "disagree": 0, "too_close_to_tell": 6}}, "PBEsol against r2SCAN": {"on_each_member's_sign": {"agree": 4, "disagree": 0}, "on_each_pair's_order": {"agree": 0, "disagree": 0, "too_close_to_tell": 6}, "mean_difference": 0.0, "mean_absolute_difference_as_percent_of_the_mean_size": 0.0, "mean_absolute_difference_in_changes_between_members_as_percent_of_their_mean_size": null}, "RPBE against r2SCAN": {"on_each_member's_sign": {"agree": 4, "disagree": 0}, "on_each_pair's_order": {"agree": 0, "disagree": 0, "too_close_to_tell": 6}, "mean_difference": -0.025, "mean_absolute_difference_as_percent_of_the_mean_size": 0.1, "mean_absolute_difference_in_changes_between_members_as_percent_of_their_mean_size": null}}}]}